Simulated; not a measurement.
{"formula": "AuSnTe", "space_group": "P2_13", "property": "plasma frequency and Fermi velocity", "method": {"name": "r²SCAN+rVV10", "program": "The DFT code and BoltzTraP2 26.3.1", "known_error": "In our tests on 28 metals, its plasma frequencies missed the measured ones by 13% in the median and were mostly too high, most of all in the magnets Fe and FeSn, at 1.7 and 2.6 times the measured."}, "notes": ["BoltzTraP2 interpolated the bands from 121 irreducible k-points. The sums over the Fermi surface are at 300 K, without spin–orbit coupling. The plasma frequency is Drude's, unscreened. All electrons are taken to have one mean free path λ, which isn't calculated. Correlations that make electrons heavier are left out."], "caution": "The crystal's structure or ground state is in some doubt; see the notes after the results.", "values": {"plasma_frequency_eV": 3.09, "rms_fermi_velocity_1e5_m_per_s": 4.82, "resistivity_times_mean_free_path_1e-16_ohm_m2": 28.5}, "structure": {"cell": {"a": 6.768}, "sites": [["Au", "4a", 0.259, 0.259, 0.259], ["Sn", "4a", 0.8714, 0.8714, 0.8714], ["Te", "4a", 0.6219, 0.6219, 0.6219]], "relaxed_in": "r²SCAN+rVV10", "starting_structure": "a guess, made by putting other elements into another crystal's structure, and relaxing or resizing it with learned potentials"}, "ground_state": {"method": "r²SCAN+rVV10", "program": "dft", "energy_above_hull_meV_per_atom": 0, "magnetic_order": "none"}, "notes_on_the_results": {"notes": ["On their own k-mesh, these sums have 0.41 states per eV and atom at the Fermi level.", "The remaining notes are on the crystal's structure and ground state.", "Learned potentials relaxed some other structures of this formula and put them higher, and DFT didn't calculate them, so one may still be lower."]}, "run_times": {"this_property": ["r²SCAN+rVV10 single point with band energies (12 atoms, 128 k-points, bands at 22 k-points): 28 s on 4 vCPUs (Intel Xeon).", "r²SCAN+rVV10 single point with band energies, 4 runs (12 atoms, 128 k-points): from 11 s (bands at 48 k-points) to 1.8 min (bands at 320 k-points) on 16 vCPUs, summing to 4.4 min.", "BoltzTraP2, band interpolation and Boltzmann transport, 3 runs (12 atoms, 4 bands): from 2 s (121 irreducible k-points) to 4 s (48 irreducible k-points) on 4 vCPUs (AMD EPYC), summing to 9 s.", "Together these used 72 vCPU-minutes."]}}